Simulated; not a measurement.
{"property": "ideal shear strength", "host": "RhSi", "host_structure": "B20", "load": "shear on (0 0 1) along [1 1 0]", "series": ["Ideal strengths of B20 RhSi", "The ideal strength of B20 crystals in shear on (0 0 1) along [1 1 0]"], "definition": "The crystal's (0 0 1) planes, whose normal is z, are sheared evenly towards [1 1 0], which is x, with its atoms and the other five stresses relaxed. The ideal strength is the first peak of the true stress against the engineering strain, along a path that keeps the cell's periodicity and the symmetry that the load leaves. It is an upper bound for a crystal with no defects, and real ones usually fail far below it.", "method": "r²SCAN, PBEsol and RPBE each relaxed the crystal and followed its own path, in VASP 6.6.1 (a patched build), in a cell of 8 atoms with 864 k-points and Methfessel–Paxton smearing of 0.2 eV. All values are from plane waves to 600 eV and the PAW datasets Rh_sv_GW and Si. Stresses were corrected for the basis's Pulay stress. An optimiser of ours relaxed whatever the load's symmetry leaves free, until what was left should change the stress by about 1% or 0.02 GPa, though a point, even the peak, can be some 6% high where the crystal is about to give way. The highest point was then nudged, within that symmetry, and relaxed again more tightly. A fall of under 2% or 0.12 GPa isn't counted as a peak. The peak is the highest calculated point, so its strain can be off by half a step, and its stress can be about 2% low. The runs had no spin, and at the highest stress a start from parallel moments found no lower state. r²SCAN's path was tested near its highest stress, and further back if it was unstable there. The test took the phonons by finite displacements (Phonopy), at Γ alone, and long waves in every direction from the elastic constants under that stress. It misses instabilities at other wavevectors, and any that has healed by that strain. Wavevectors are in the conventional cell's reciprocal vectors. There is no spin–orbit coupling, zero-point motion or temperature.", "known_errors": "On the cases calculated so far, the main method missed its check against published measurements, most of them taken from abstracts or at second hand: a crystal's lowest limit in shear differed from the stress at an indenter's first pop-in by 38% (1.9 GPa) at the median of 22 crystals, and was the higher in 12, and the order was right in 83% of the pairs whose measurements differ by over 30%. In a sample of cases, a finer k-mesh with less smearing moved most peaks by under 1%, but several metals' by up to 7%. Where a curve pauses, the mesh can also decide whether that pause counts as the first peak, and so change the value severalfold. Single points in a second code, our DFT code, on the same structures gave most peak stresses within 2%, and all over 1 GPa within 6%. A metal's first slope is less certain than its peak. ", "peak_stress_GPa": {"r2SCAN": 15.7, "PBEsol": 16.1, "RPBE": 13.2}, "agreement": "The methods span 2.9 GPa, or 19% of their mean size.", "strain_at_the_peak_percent": {"r2SCAN": 21.0, "PBEsol": 21.0, "RPBE": 19.2}, "how_the_path_ends": {"r2SCAN, PBEsol and RPBE": "The stress passes through a smooth peak."}, "earlier_instability": "In r²SCAN no tested phonon or long wave is clearly unstable at a strain of 20.1%, where the stress is 100% of its highest.", "peak_stress_over_modulus_under_this_load_r2SCAN": 0.153, "unstrained_crystal": {"space_group": "P2_13 (198)", "conventional_cell_to_which_the_indices_refer": {"r2SCAN": {"a_ang": 4.682}, "PBEsol": {"a_ang": 4.674}, "RPBE": {"a_ang": 4.739}}, "modulus_under_this_load_from_the_elastic_constants_r2SCAN_GPa": 103, "the_same_from_a_parabola_through_the_path's_first_three_points_r2SCAN_GPa": 103, "structure_r2SCAN": {"cell_ang": [[3.311, -3.311, 0.0], [3.311, 3.311, 0.0], [0.0, 0.0, 4.682]], "atoms_ang": ["Rh 1.011 0.000 0.715", "Rh 3.955 1.655 3.056", "Rh 4.966 -0.644 1.626", "Rh 3.311 -1.011 3.967", "Si 5.576 0.000 3.943", "Si 2.702 -1.655 1.602", "Si 1.655 0.609 3.081", "Si 3.311 1.046 0.740"]}}, "path_r2SCAN": {"columns": ["strain_percent", "stress_GPa", "energy_meV_per_atom", "volume_change_percent", "strain_along_z_percent", "the_Rh–Rh_bond_that_stretches_most_ang"], "rows": ["0.0 | 0.0 | 0.0 | 0.0 | 0.0 | 2.891", "1.4 | 1.44 | 0.8 | 0.0 | 0.0 | 2.908", "3.5 | 3.57 | 5.0 | 0.1 | 0.1 | 2.935", "7.0 | 6.99 | 19.8 | 0.2 | 0.3 | 2.984", "10.5 | 10.1 | 43.8 | 0.5 | 0.8 | 3.042", "14.0 | 12.7 | 75.6 | 0.9 | 1.4 | 3.11", "17.5 | 14.8 | 113.7 | 1.5 | 2.2 | 3.19", "20.1 | 15.7 | 145.7 | 2.1 | 3.4 | 3.269", "21.0 | 15.7 | 156.5 | 2.5 | 4.2 | 3.306", "21.9 | 15.4 | 167.5 | 3.1 | 5.4 | 3.355", "22.8 | 14.8 | 178.0 | 3.7 | 6.6 | 3.407", "24.5 | 13.5 | 197.6 | 4.8 | 8.5 | 3.527"]}, "tests_of_stability_r2SCAN": {"columns": ["strain_percent", "lowest_phonon", "stiffness_of_the_softest_long_wave_GPa"], "rows": ["20.1 | 2.24 THz at Γ | 16.8"]}, "path_PBEsol_strain_percent_and_stress_GPa": "0.0 0.0; 1.4 1.43; 3.5 3.57; 7.0 6.97; 10.5 10.1; 14.0 12.7; 17.5 14.7; 21.0 16.1; 24.5 15.5", "path_RPBE_strain_percent_and_stress_GPa": "0.0 0.0; 1.4 1.27; 3.5 3.16; 7.0 6.16; 10.5 8.85; 14.0 11.1; 17.5 12.8; 19.2 13.2; 21.0 13.0; 24.5 11.6", "at_the_highest_stress_r2SCAN": {"space_group": "P1 (1)", "stresses_xx_yy_zz_yz_xz_xy_GPa_tension_positive": [0.01, 0.02, 0.02, -0.01, 15.7, 0.01], "bonds_in_the_cell_with_their_lengths_unstrained_and_here_ang": ["1 Rh–Rh: 2.89 to 3.31", "1 Si–Si: 2.90 to 3.31", "1 Rh–Si: 2.53 to 2.88", "1 Si–Si: 2.90 to 3.29", "1 Rh–Si: 2.48 to 2.80", "1 Rh–Si: 2.53 to 2.84", "1 Rh–Si: 2.52 to 2.81", "36 more sets", "1 Si–Si: 2.90 to 2.71", "1 Rh–Si: 2.52 to 2.34", "1 Si–Si: 2.90 to 2.69"], "structure": {"cell_ang": [[3.351, -3.245, 0.0], [3.295, 3.245, 0.0], [0.983, 0.036, 4.88]], "atoms_ang": ["Rh 1.146 -0.026 0.763", "Rh 4.649 1.661 3.207", "Rh 5.242 -0.622 1.658", "Rh 4.170 -0.953 4.137", "Si 6.424 0.055 4.100", "Si 3.031 -1.593 1.575", "Si 2.356 0.629 3.243", "Si 3.499 0.994 0.837"]}}, "run_times": ["r²SCAN relaxation of the crystal, in VASP (8 atoms): 1,737 s on 32 vCPUs (AMD EPYC).", "r²SCAN relaxations along the path, in VASP, 5 runs (8 atoms): 1,388 to 2,234 s each on 32 vCPUs (AMD EPYC, Intel Xeon).", "r²SCAN single point at the peak, and a trial of moments, in VASP (8 atoms): 1,012 s on 32 vCPUs (AMD EPYC).", "r²SCAN phonons and stiffness of the unstrained crystal, in VASP (32 atoms): 4,764 s on 32 vCPUs (AMD EPYC).", "r²SCAN phonons and stiffness of the strained crystal, in VASP (8 atoms): 9,508 s on 32 vCPUs (AMD EPYC).", "PBEsol relaxation of the crystal, in VASP (8 atoms): 66 s on 32 vCPUs (AMD EPYC).", "PBEsol relaxations along the path, in VASP, 2 runs (8 atoms): 1,285 to 1,413 s each on 32 vCPUs (AMD EPYC).", "RPBE relaxation of the crystal, in VASP (8 atoms): 128 s on 32 vCPUs (AMD EPYC).", "RPBE relaxations along the path, in VASP, 2 runs (8 atoms): 1,376 to 1,652 s each on 32 vCPUs (AMD EPYC)."]}